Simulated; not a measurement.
{"series": "Adsorption of AlMe2Cl on H-ended Si, beyond DFT", "what_changes": "the face", "about": "These values are gathered from the members' own records, and the series may have further members that aren't given here. A pair of members is compared in the methods that have both. The methods disagree on it if two put it in opposite orders, each by more than any stated margin, and it's otherwise too close to tell if one is within that margin. Signs are counted likewise. A percentage is null where the mean size is within the margin. Agreement between methods doesn't show that they're right.", "quantities": [{"quantity": "adsorption energy, in eV", "methods_and_checks": ["Plane-wave PAW DFT, with one adsorbate in a periodic slab's cell. A learned potential proposed the poses, r²SCAN+rVV10 relaxed the best, and the other functionals took its lowest structure, which they relaxed again on metals and left as it was elsewhere, so another form may be lower in them. Each value is for the lowest structure found in which the adsorbate stays whole, counted from the clean slab and the free adsorbate, and is negative for binding. A member that reacted in every start, or in effect in its lowest structure, is missing. Reactions weren't searched for and no barrier was calculated, so a member with no remark on a lower product may be only metastable too. Members can also differ in their cell, as each one's coverage shows, and unlike surfaces in their slab's thickness and in how fully they're ended. The methods beyond DFT are single points on r²SCAN+rVV10's structures. The RPA takes the whole slab and PBEsol's orbitals, and rSE adds renormalised single excitations. A CCSD(T)-corrected value is RPA+rSE's on the slab, or failing that r²SCAN+rVV10's, plus CCSD(T)'s difference from it on a capped cluster."], "members": [{"member": "Si(100)-(2×1), with one H on each dimer atom", "note": "0.8 per nm²; Al partly bonded to the surface's H at 1.91 Å; counted from the monomer, though its vapour can be largely dimers; in r²SCAN+rVV10 its class is unchecked against measurements; in CCSD(T) its class is unchecked against measurements", "CCSD(T)-corrected": -0.58, "RPA+rSE": -0.61, "RPA": -0.46, "r²SCAN+rVV10": -0.59, "rev-vdW-DF2": -0.55, "RPBE-D3": -0.5, "HSE06-D3": -0.74, "ωB97M-V": -0.66}, {"member": "Si(110), with one H on each top Si atom", "note": "0.8 per nm²; Al partly bonded to the surface's H at 2.06 Å; counted from the monomer, though its vapour can be largely dimers; in r²SCAN+rVV10 its class is unchecked against measurements; in CCSD(T) its class is unchecked against measurements", "CCSD(T)-corrected": -0.45, "RPA+rSE": -0.49, "RPA": -0.35, "r²SCAN+rVV10": -0.5, "rev-vdW-DF2": -0.48, "RPBE-D3": -0.46, "HSE06-D3": -0.61, "ωB97M-V": -0.54}, {"member": "Si(111), with one H on each top Si atom", "note": "0.9 per nm²; Al partly bonded to the surface's H at 2.01 Å; counted from the monomer, though its vapour can be largely dimers; in r²SCAN+rVV10 its class is unchecked against measurements; in CCSD(T) its class is unchecked against measurements", "CCSD(T)-corrected": -0.42, "RPA+rSE": -0.45, "RPA": -0.33, "r²SCAN+rVV10": -0.44, "rev-vdW-DF2": -0.46, "RPBE-D3": -0.45, "HSE06-D3": -0.61, "ωB97M-V": -0.48}], "agreement": {"margin": 0.05, "all methods": {"on_each_member's_sign": {"agree": 3, "disagree": 0}, "on_each_pair's_order": {"agree": 0, "disagree": 0, "too_close_to_tell": 3}}, "RPA+rSE against CCSD(T)-corrected": {"on_each_member's_sign": {"agree": 3, "disagree": 0}, "on_each_pair's_order": {"agree": 2, "disagree": 0, "too_close_to_tell": 1}, "mean_difference": -0.0333, "mean_absolute_difference_as_percent_of_the_mean_size": 6.9, "mean_absolute_difference_in_changes_between_members_as_percent_of_their_mean_size": 6.2}, "RPA against CCSD(T)-corrected": {"on_each_member's_sign": {"agree": 3, "disagree": 0}, "on_each_pair's_order": {"agree": 2, "disagree": 0, "too_close_to_tell": 1}, "mean_difference": 0.103, "mean_absolute_difference_as_percent_of_the_mean_size": 21.4, "mean_absolute_difference_in_changes_between_members_as_percent_of_their_mean_size": 18.7}, "r²SCAN+rVV10 against CCSD(T)-corrected": {"on_each_member's_sign": {"agree": 3, "disagree": 0}, "on_each_pair's_order": {"agree": 2, "disagree": 0, "too_close_to_tell": 1}, "mean_difference": -0.0267, "mean_absolute_difference_as_percent_of_the_mean_size": 5.5, "mean_absolute_difference_in_changes_between_members_as_percent_of_their_mean_size": 25.0}, "rev-vdW-DF2 against CCSD(T)-corrected": {"on_each_member's_sign": {"agree": 3, "disagree": 0}, "on_each_pair's_order": {"agree": 2, "disagree": 0, "too_close_to_tell": 1}, "mean_difference": -0.0133, "mean_absolute_difference_as_percent_of_the_mean_size": 6.9, "mean_absolute_difference_in_changes_between_members_as_percent_of_their_mean_size": 43.7}, "RPBE-D3 against CCSD(T)-corrected": {"on_each_member's_sign": {"agree": 3, "disagree": 0}, "on_each_pair's_order": {"agree": 0, "disagree": 0, "too_close_to_tell": 3}, "mean_difference": 0.0133, "mean_absolute_difference_as_percent_of_the_mean_size": 8.3, "mean_absolute_difference_in_changes_between_members_as_percent_of_their_mean_size": 68.8}, "HSE06-D3 against CCSD(T)-corrected": {"on_each_member's_sign": {"agree": 3, "disagree": 0}, "on_each_pair's_order": {"agree": 2, "disagree": 0, "too_close_to_tell": 1}, "mean_difference": -0.17, "mean_absolute_difference_as_percent_of_the_mean_size": 35.2, "mean_absolute_difference_in_changes_between_members_as_percent_of_their_mean_size": 18.8}, "ωB97M-V against CCSD(T)-corrected": {"on_each_member's_sign": {"agree": 3, "disagree": 0}, "on_each_pair's_order": {"agree": 2, "disagree": 0, "too_close_to_tell": 1}, "mean_difference": -0.0767, "mean_absolute_difference_as_percent_of_the_mean_size": 15.9, "mean_absolute_difference_in_changes_between_members_as_percent_of_their_mean_size": 18.8}}}]}